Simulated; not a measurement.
{"formula": "Mg3HgO4", "space_group": "Cmmm", "property": "Raman spectrum", "method": {"name": "harmonic modes at Γ, from force constants, Born charges and Raman tensors by perturbation theory in r²SCAN, with Placzek's formula for a powder's areas at 532 nm and 300 K, off resonance", "program": "The DFT code, with our own scripts for the modes, their symmetries and their areas", "known_error": "In our tests on 40 insulators, half of 110 measured Raman lines were met within 1.4%, and nine in ten within 7%; the line of largest area was the one that is measured strongest in 8 of 10 crystals (whose spectra we took from memory), and no efficiency was set against a measured one."}, "notes": ["Strongest means of largest area. Widths aren't calculated, and a narrow line may stand taller.", "Only a few kinds of bond are examined in naming a mode's motion, so it may also stretch others.", "The values leave out spin–orbit coupling.", "The remaining notes are on the crystal's structure and ground state.", "The gap in r²SCAN is typically 20 to 30% too narrow, by our tests."], "caution": "Some of these results are doubtful; see the notes after them.", "values": {"lines_allowed_by_symmetry": 6, "strongest_line_cm-1": 579, "strongest_line_percent_of_area": 56, "strongest_line_efficiency_1e-9_per_cm_per_sr": 480, "total_efficiency_1e-9_per_cm_per_sr": 850, "lines": [{"frequency_cm-1": 187, "symmetry": "B1g", "area_percent_of_strongest": 4, "kinetic_energy_and_motion": "O 100%; stretches Mg–O"}, {"frequency_cm-1": 227, "symmetry": "B3g", "area_percent_of_strongest": 11, "kinetic_energy_and_motion": "O 100%; stretches Mg–O"}, {"frequency_cm-1": 305, "symmetry": "B2g", "area_percent_of_strongest": 36, "kinetic_energy_and_motion": "O 100%"}, {"frequency_cm-1": 343, "symmetry": "Ag", "area_percent_of_strongest": 18, "kinetic_energy_and_motion": "O 100%"}, {"frequency_cm-1": 449, "symmetry": "B1g", "area_percent_of_strongest": 9, "kinetic_energy_and_motion": "O 100%; stretches Mg–O"}, {"frequency_cm-1": 579, "symmetry": "Ag", "area_percent_of_strongest": 100, "kinetic_energy_and_motion": "O 100%"}], "optical_modes_by_where_symmetry_allows_them": {"Raman": "2Ag + 2B1g + B2g + B3g", "infrared": "4B1u + 5B2u + 5B3u", "neither Raman nor infrared": "Au"}, "mean_electronic_permittivity": 4.16}, "structure": {"cell": {"a": 6.297, "b": 8.805, "c": 3.1}, "sites": [["Mg", "2a", 0, 0, 0], ["Mg", "4f", 0.25, 0.25, 0.5], ["Hg", "2b", 0.5, 0, 0], ["O", "4h", 0.2184, 0, 0.5], ["O", "4i", 0, 0.2371, 0]], "relaxed_in": "r²SCAN", "starting_structure": "a guess, made by putting other elements into a known structure and scaling its cell"}, "ground_state": {"method": "r²SCAN", "program": "dft", "energy_above_hull_meV_per_atom": 171, "magnetic_order": "none"}, "notes_on_the_results": {"notes": ["In the vibration at 579 cm⁻¹, with the largest move of an atom taken as 0.1 Å, the first-order changes of length include −0.01 to +0.08 Å for Mg–O (2.07 to 2.21 Å long, and changing most at 2.09) and −0.08 Å for Hg–O (2.31 to 2.35 Å long).", "For the three strongest lines, the sites with at least 15% of the kinetic energy are: O1 (64%) and O2 (36%) in the Ag line at 579 cm⁻¹; O1 (100%) in the B2g line at 305 cm⁻¹; O2 (64%) and O1 (36%) in the Ag line at 343 cm⁻¹. An element's sites are numbered in the structure's order.", "With a least direct gap of only 1.67 eV in r²SCAN, the Raman strengths are rough, and in our test a gap of 1.2 eV gave ZnO the wrong strongest line. They grow fast as a gap narrows, so any error in the gap shows in them, and a laser of 2.33 eV that is near the real gap, or above it, gives other strengths, by resonance.", "A separate calculation of its harmonic spectrum, by frozen waves, found no imaginary mode at its own wavevectors."]}, "run_times": {"this_property": ["r²SCAN DFPT Γ-point phonons, permittivity and Born charges with their ground state (8 atoms, 180 k-points, further k-points of its own for the field's response): 21 s on 16 vCPUs (AMD EPYC).", "r²SCAN DFPT Raman tensors and χ⁽²⁾ with their ground state (8 atoms, 200 k-points, 588-point k-mesh for the density and further k-points of its own for the field's response): 2.2 min on 16 vCPUs (Intel Xeon).", "Together these used 41 vCPU-minutes."]}}